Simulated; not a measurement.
{"material": "Fm-3m TiC(100) on Fm-3m BaTe(100)", "family": "metals on semiconductors and insulators", "design": {"substrate": "BaTe", "film": "TiC", "fit": 1}, "method": "One abrupt interface between two stoichiometric slabs in vacuum, at 0 K, with the film strained to the substrate. Indices are on the axes of each space group's standard setting. Each crystal was relaxed beforehand in r²SCAN+rVV10 in VASP. The learned potential PET-MAD ranked its faces and endings, and with D3 chose the arrangement, and but for magnetic metals and some other magnets set the film's thinning and inner displacements and each slab's far face, which DFT holds as they are. r²SCAN+rVV10 in our DFT code (PAW, 480 eV, dipole correction) relaxed up to 6 Å on each side of the interface, and the same atoms of each slab alone, for up to three pairs of endings. The values are those of the pair with the highest work of separation less the cost of its two cuts, which is the potential's less what the bare slabs gain in DFT. Band edges are those of the unstrained bulk crystals in HSE06, plus any spin–orbit shift from r²SCAN in VASP, lined up by the atoms' potentials in each slab's middle, and followed to the interface along any field there.", "check_against_measurements": {"summary": "The barriers were compared with published measurements on 249 pairs, whatever face was measured and with a pair's two barriers related by its measured gap, and were 0.45 eV off for electrons and 0.53 for holes (root mean square), with the largest misses on wide gaps. Their differences between two substrates under one metal beat predicting none, though for electrons only narrowly without the gaps of over 5 eV, but those between two metals on one substrate didn't: they were 0.44 eV off against 0.38, though 70% of those measured at 0.2 eV or more had the right sign. The works were compared with those of 62 pairs, mostly from liquid drops on ceramics or glass and then raised by 28% (the median by which the solid metals' calculated surface energies exceed their liquids' measured surface tensions), and were 0.76 J/m² too high on average, most of all on nitrides, SiC and diamond, and their differences were worse than predicting none (1.04 against 0.54 J/m²). The dipole is unchecked. Where two metals' barriers were calculated to differ by 0.65 eV or more, the measured difference was typically a third of that, so a ranking of metals is the calculation's, and may not hold in real contacts. The 25 electron barriers that were calculated at 0.6 eV or less, with 1.5 eV or more for holes, were 0.5 eV too low on average. About a fifth of the library was added after this comparison: most of its magnets, ordered alloys and semimetals, every crystal of over 24 atoms, and those with Pr, Nd or a noble gas. Eleven electron barriers with those metals, seven of them Cr's, were then 0.77 eV off, or 0.43 without Cr on BN, which was 2.2 eV too low. Three more were stopped unfinished.", "properties": {"electron barrier": {"bar": "missed, with an error in a change of substrate of 0.63 eV, against a bar of 0.40 and 1.31 for predicting no change", "least_change_taken_as_resolved": "0.65 eV"}, "hole barrier": {"bar": "missed, with an error in a change of substrate of 0.80 eV, against a bar of 0.40 and 1.71 for predicting no change", "least_change_taken_as_resolved": "0.8 eV"}}, "failed": {"a barrier's change between two metals on one substrate": "an error of 0.44 eV, against a bar of 0.40 and 0.38 for predicting no change", "work of separation": "an error in a change of 1.04 J/m², against a bar of 0.45 and 0.54 for predicting no change"}}, "warnings": ["Nothing tests how far the two crystals would react in time, or whether this interface could be grown. Other faces, endings or oxygen contents can give very different values."], "caution": "Some of these results are doubtful; see the notes after them.", "substrate": {"formula": "BaTe", "space_group": "Fm-3m", "lattice_lengths_A": [7.02, 7.02, 7.02], "face": "(100)", "cells_in_the_ending": 1, "outer_planes_before_relaxing": "BaTe, BaTe at 3.5 Å", "on_the_relaxed_bare_face": "each element's outermost atom lies at a depth of 0.0 Å for Te and 0.1 Å for Ba", "hse06_gap_eV": 2.04, "r2scan_rvv10_gap_without_spin_orbit_coupling_eV": 1.92, "spin_orbit_coupling_included": true, "bare_ionisation_energy_eV": 4.57, "bare_electron_affinity_eV": 2.52}, "film": {"formula": "TiC", "space_group": "Fm-3m", "lattice_lengths_A": [4.326, 4.326, 4.326], "face": "(100)", "cells_in_the_ending": 1, "outer_planes_before_relaxing": "TiC, TiC at 2.2 Å", "on_the_relaxed_bare_face": "each element's outermost atom lies at a depth of 0.0 Å for C and 0.1 Å for Ti", "note": "The lattice lengths are the unstrained crystal's, and the bare levels the strained film's.", "bare_work_function_eV": 4.66}, "fit": "5 cells of TiC(100) on 2 of BaTe(100), with [031] along [001], in 49.3 Å² and 84 atoms; the film is strained by +2.6% and +2.6% in the plane and −1.0% along its normal", "values": {"electron_barrier_eV": 1.39, "hole_barrier_eV": 0.65, "work_of_separation_J_per_m2": 0.57, "shortest_distance_across_A": 3.07, "interface_dipole_eV": 0.75}, "standard_errors": {}, "definitions": {"electron_barrier_eV": "The substrate's conduction edge less the Fermi level.", "hole_barrier_eV": "The Fermi level less the substrate's valence edge.", "work_of_separation_J_per_m2": "The energy to part the interface into two relaxed slabs, with the film still strained.", "shortest_distance_across_A": "The shortest distance between an atom of the substrate and one of the film.", "interface_dipole_eV": "How far joining raises the film's levels against the substrate's, from where a common vacuum level puts them."}, "search": ["the learned potential PET-MAD, with D3's dispersion, relaxed 32 placings, and has a work of separation of 0.68 J/m² for this one", "BaTe ends, before relaxing and in one cell of its face, in BaTe, BaTe at 3.5 Å", "TiC ends, before relaxing and in one cell of its face, in TiC, TiC at 2.2 Å"], "other_endings": [], "bonding": "shortest distance across 3.07 Å (C–Ba, the film's atom first); contacts within 1.17 times their covalent radii and 0.7 Å of both atoms' shortest: C–Ba 2.0 per nm² at 3.07 Å, Ti–Te 4.1 per nm² at 3.26–3.32 Å, Ti–Ba 4.1 per nm² at 3.27–3.66 Å", "structure": {"cell_A": [[4.964, 4.964, 0.0], [-4.964, 4.964, 0.0], [0.0, 0.0, 44.8]], "symbols": "Ba Te Ba Te Ba Te Ba Te Ba Te Ba Te Ba Te Ba Te Ba Te Ba Te Ba Te Ba Te Ti C Ti C Ti C Ti C Ti C Ti C Ti C Ti C Ti C Ti C Ti C Ti C Ti C Ti C Ti C Ti C Ti C Ti C Ti C Ti C Ti C Ti C Ti C Ti C Ti C Ti C Ti C Ti C Ti C Ti C", "substrate_atoms": 24, "positions_from_the_learned_potential_A": [[-2.48, 7.45, 6.86], [0.0, 0.0, 6.78], [-4.96, 4.97, 10.26], [2.49, 2.49, 10.28], [2.48, 2.48, 13.79], [0.0, 0.0, 13.79], [0.0, 0.0, 17.3], [2.48, 2.48, 17.3], [-2.46, 7.39, 20.82], [4.93, 4.96, 20.81], [4.92, 4.96, 24.33], [-2.43, 7.25, 24.26], [-2.48, 2.49, 6.86], [0.0, 4.97, 6.78], [0.01, 4.97, 10.26], [-2.48, 2.49, 10.28], [2.48, 7.45, 13.79], [-0.0, 4.96, 13.79], [0.0, 4.96, 17.3], [2.48, 7.45, 17.3], [2.46, 7.45, 20.82], [0.03, 4.92, 20.77], [-0.0, 4.84, 24.27], [2.39, 7.51, 24.27], [-3.54, 5.53, 37.93], [0.43, 2.55, 38.02], [0.43, 2.56, 35.86], [-3.54, 5.53, 35.87], [-3.54, 5.53, 33.74], [0.43, 2.55, 33.74], [0.43, 2.56, 31.6], [-3.54, 5.53, 31.59], [-3.52, 5.52, 29.46], [0.43, 2.56, 29.45], [0.43, 2.54, 27.42], [-3.58, 5.5, 27.3], [-0.56, 4.54, 37.93], [-1.56, 6.53, 38.02], [-1.56, 6.53, 35.86], [-0.57, 4.54, 35.87], [-0.56, 4.54, 33.74], [-1.56, 6.52, 33.74], [-1.56, 6.52, 31.6], [-0.57, 4.54, 31.59], [-0.58, 4.55, 29.45], [-1.56, 6.52, 29.43], [-1.55, 6.58, 27.33], [-0.55, 4.55, 27.23], [0.43, 7.52, 37.93], [4.4, 4.54, 38.02], [4.4, 4.54, 35.86], [0.43, 7.52, 35.87], [0.43, 7.52, 33.74], [4.4, 4.54, 33.74], [4.41, 4.54, 31.61], [0.43, 7.52, 31.6], [0.43, 7.52, 29.48], [4.4, 4.54, 29.51], [4.38, 4.55, 27.52], [0.39, 7.53, 27.31], [-1.56, 1.56, 37.93], [-2.55, 3.55, 38.02], [-2.55, 3.55, 35.86], [-1.56, 1.56, 35.87], [-1.56, 1.56, 33.74], [-2.55, 3.55, 33.74], [-2.55, 3.56, 31.6], [-1.56, 1.57, 31.6], [-1.55, 1.59, 29.49], [-2.55, 3.55, 29.42], [-2.57, 3.54, 27.31], [-1.52, 1.53, 27.36], [2.41, 3.55, 37.93], [1.42, 5.53, 38.02], [1.42, 5.53, 35.86], [2.41, 3.55, 35.87], [2.41, 3.55, 33.74], [1.42, 5.53, 33.74], [1.42, 5.54, 31.61], [2.41, 3.55, 31.6], [2.41, 3.54, 29.5], [1.41, 5.54, 29.47], [1.45, 5.54, 27.45], [2.41, 3.6, 27.37]], "relaxed_positions_A": [[-2.48, 7.45, 6.86], [0.0, 0.0, 6.78], [-4.96, 4.97, 10.26], [2.49, 2.49, 10.28], [2.48, 2.48, 13.79], [0.0, 0.0, 13.79], [0.0, 0.0, 17.3], [2.48, 2.48, 17.3], [-2.51, 7.39, 20.79], [4.91, 4.93, 20.81], [4.87, 4.88, 24.31], [-2.55, 7.27, 24.28], [-2.48, 2.49, 6.86], [0.0, 4.97, 6.78], [0.01, 4.97, 10.26], [-2.48, 2.49, 10.28], [2.48, 7.45, 13.79], [0.0, 4.96, 13.79], [0.0, 4.96, 17.3], [2.48, 7.45, 17.3], [2.44, 7.41, 20.79], [-0.02, 4.91, 20.76], [-0.11, 4.83, 24.23], [2.36, 7.41, 24.28], [-3.52, 5.56, 37.94], [0.45, 2.58, 38.04], [0.45, 2.58, 35.88], [-3.52, 5.55, 35.89], [-3.52, 5.56, 33.76], [0.45, 2.57, 33.76], [0.45, 2.58, 31.62], [-3.52, 5.55, 31.61], [-3.5, 5.55, 29.48], [0.45, 2.58, 29.47], [0.46, 2.56, 27.43], [-3.56, 5.52, 27.33], [-0.54, 4.56, 37.94], [-1.54, 6.55, 38.04], [-1.53, 6.55, 35.88], [-0.54, 4.56, 35.89], [-0.54, 4.56, 33.76], [-1.53, 6.55, 33.76], [-1.53, 6.54, 31.62], [-0.54, 4.56, 31.6], [-0.56, 4.57, 29.47], [-1.54, 6.54, 29.46], [-1.53, 6.59, 27.36], [-0.52, 4.57, 27.26], [0.45, 7.54, 37.94], [4.42, 4.56, 38.04], [4.42, 4.56, 35.88], [0.45, 7.54, 35.89], [0.45, 7.54, 33.76], [4.42, 4.56, 33.76], [4.43, 4.56, 31.62], [0.45, 7.54, 31.61], [0.46, 7.53, 29.49], [4.43, 4.56, 29.52], [4.42, 4.57, 27.53], [0.42, 7.55, 27.35], [-1.54, 1.58, 37.94], [-2.53, 3.57, 38.04], [-2.53, 3.57, 35.88], [-1.54, 1.58, 35.89], [-1.54, 1.58, 33.76], [-2.53, 3.57, 33.76], [-2.53, 3.57, 31.62], [-1.53, 1.59, 31.61], [-1.54, 1.61, 29.5], [-2.52, 3.57, 29.45], [-2.55, 3.56, 27.34], [-1.49, 1.55, 27.37], [2.44, 3.57, 37.94], [1.44, 5.55, 38.04], [1.44, 5.56, 35.88], [2.43, 3.57, 35.89], [2.44, 3.57, 33.76], [1.44, 5.55, 33.76], [1.44, 5.55, 31.62], [2.43, 3.57, 31.62], [2.43, 3.56, 29.51], [1.44, 5.56, 29.48], [1.47, 5.55, 27.45], [2.44, 3.62, 27.39]], "largest_force_eV_per_A": 0.039}, "notes_on_the_results": {"known_limit": "Against measurements of liquid metals on crystals with a gap, this method's works of separation did worse than predicting no change. They are those of ideal, clean faces, and can be many times the measured ones, above all on diamond, SiC and nitrides. Our DFT code often warns that a k-mesh, which is shifted off Γ, lacks the crystal's symmetry. For 107 bulk crystals with that warning, the HSE06 gaps were within 0.1 eV of VASP's. Its effect on the slabs is untested. "}, "run_times": ["structure search with the learned potential PET-MAD and D3 (84 atoms): 93 s on 16 vCPUs (AMD EPYC).", "r²SCAN+rVV10 potentials and edges of a bulk crystal in our DFT code (2 atoms): 9 s on 16 vCPUs (AMD EPYC).", "HSE06 band edges of a bulk crystal in our DFT code (2 atoms): 9 s on 16 vCPUs (AMD EPYC).", "r²SCAN+rVV10 relaxation of a slab in our DFT code, 3 runs (24 to 84 atoms): 15 to 132 s each on 16 vCPUs (AMD EPYC).", "r²SCAN+rVV10 single point of a slab in our DFT code, 3 runs (24 to 84 atoms): 52 to 299 s each on 16 vCPUs (AMD EPYC)."]}